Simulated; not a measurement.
{"material": "amorphous Ge₃₁As₉Se₆₀", "family": "chalcogenide glasses", "design": {"Ge": 31, "As": 9, "Sb": 0, "Si": 0, "Ga": 0, "chalcogens": {"Se": 100}}, "nominal_atomic_percent": {"Ge": 31, "As": 9, "Se": 60.0}, "method": "One small cell of this glass, which a learned potential quenched from the melt. r²SCAN-D3 in the DFT code relaxed the atoms without spin, in a cell whose volume the potential had set, and HSE06 was run on the result. A gap lies between a cell's highest filled and lowest empty levels at Γ. The gap without tail states leaves about four orbitals per hundred atoms out of each band. The formation energy is from the elements' crystals, with no correction. The quench is many orders of magnitude faster than any real melt's, and the glass has no hydrogen or pores, so a deposited film may be denser or lighter. This composition may crystallise or unmix when it is really melted. In tests r²SCAN-D3 lowered the potential's resting cells by 20 to 75 meV/atom, so the potential's structures are approximate.", "check_against_measurements": "None of these values has been checked against measurements.", "atoms_in_the_cell": {"As": 8, "Ge": 25, "Se": 49}, "shows_crystalline_order": false, "formation_energy_ev_per_atom": -0.145, "r2scan_gap_ev": 0.657, "r2scan_gap_without_tail_states_ev": 1.633, "hse06_gap_ev": 1.078, "hse06_gap_without_tail_states_ev": 2.147, "relaxation": {"converged": true, "steps": 17, "energy_change_ev": -1.921, "largest_force_left_ev_per_angstrom": 0.05}, "structure_from_the_learned_potential": {"cubic_cell_side_angstrom": 13.554, "positions_angstrom": {"As": [[11.237, 2.349, 12.96], [9.0, 11.402, 10.582], [11.377, 0.248, 11.609], [12.841, 9.937, 2.503], [2.893, 12.205, 13.054], [2.454, 9.428, 6.649], [7.75, 12.063, 8.266], [10.248, 3.489, 9.332]], "Ge": [[3.69, 4.03, 5.666], [1.338, 2.114, 12.269], [5.402, 12.394, 13.128], [1.971, 9.335, 9.078], [1.854, 8.298, 1.911], [7.023, 9.767, 3.1], [7.652, 6.32, 2.228], [10.09, 4.778, 4.227], [4.785, 7.512, 2.282], [2.094, 6.963, 6.481], [7.897, 12.767, 2.719], [4.16, 6.179, 9.568], [9.849, 5.587, 8.045], [7.471, 2.824, 2.382], [5.569, 9.744, 10.017], [0.484, 10.701, 5.942], [9.822, 13.363, 5.617], [11.959, 3.868, 11.115], [4.333, 1.021, 8.201], [1.891, 7.021, 9.951], [4.256, 1.765, 0.717], [12.104, 1.66, 4.414], [12.398, 8.299, 8.205], [1.745, 0.706, 6.164], [6.752, 3.869, 8.888]], "Se": [[3.482, 10.892, 10.077], [0.46, 3.058, 10.274], [3.881, 13.271, 6.104], [6.426, 2.103, 7.346], [6.728, 8.227, 0.974], [12.118, 9.271, 6.036], [9.187, 10.783, 2.637], [4.725, 3.979, 10.152], [10.519, 10.402, 12.503], [8.721, 1.011, 1.449], [8.128, 3.502, 4.587], [5.894, 6.141, 3.84], [13.296, 9.935, 9.682], [0.914, 6.493, 12.058], [0.205, 12.742, 7.218], [0.866, 11.367, 3.697], [6.706, 9.933, 7.936], [3.552, 9.235, 3.303], [10.258, 7.702, 9.074], [0.702, 9.813, 0.521], [8.318, 3.678, 10.708], [3.126, 6.573, 0.91], [9.767, 6.878, 3.1], [5.172, 2.391, 2.83], [13.314, 1.914, 0.491], [2.997, 3.502, 13.266], [9.01, 0.147, 11.17], [11.339, 12.295, 13.525], [0.927, 1.603, 4.127], [5.682, 7.509, 10.825], [1.881, 5.461, 4.689], [11.265, 13.084, 3.75], [11.558, 3.44, 2.91], [6.867, 10.819, 11.822], [0.377, 6.233, 8.166], [10.933, 1.736, 6.489], [7.815, 4.492, 0.726], [2.278, 0.165, 11.272], [4.351, 6.266, 7.139], [5.908, 1.1, 12.678], [13.548, 7.704, 3.211], [2.341, 2.71, 7.465], [11.318, 5.436, 6.171], [5.777, 11.877, 2.002], [12.155, 6.178, 11.705], [2.718, 0.057, 1.443], [7.527, 13.495, 4.96], [9.847, 11.581, 7.198], [7.512, 5.708, 7.545]]}}, "structure_relaxed_by_dft": {"cubic_cell_side_angstrom": 13.554, "positions_angstrom": {"As": [[11.121, 2.126, 12.564], [9.049, 11.292, 9.645], [11.537, 0.215, 10.964], [12.7, 9.713, 3.143], [2.351, 12.208, 13.334], [2.774, 9.316, 6.902], [7.577, 11.889, 7.732], [10.372, 3.505, 9.231]], "Ge": [[3.752, 3.858, 5.982], [1.272, 2.043, 12.212], [4.921, 11.772, 13.146], [1.967, 9.463, 9.306], [1.687, 8.229, 2.175], [7.009, 10.098, 3.138], [7.619, 6.502, 2.223], [10.126, 4.88, 4.146], [4.722, 7.689, 2.385], [2.063, 6.967, 6.686], [7.694, 13.046, 2.382], [4.131, 6.023, 9.821], [9.942, 5.637, 8.073], [7.414, 3.04, 2.173], [5.766, 9.647, 9.814], [0.802, 10.695, 6.304], [9.724, 13.417, 5.214], [11.973, 3.894, 11.07], [4.636, 0.735, 8.199], [1.949, 7.132, 10.275], [4.173, 1.621, 0.621], [12.112, 1.743, 4.391], [12.477, 8.485, 8.732], [1.917, 0.652, 6.346], [6.89, 3.812, 8.954]], "Se": [[3.728, 10.86, 10.146], [0.511, 3.19, 10.261], [4.027, 13.338, 5.87], [6.57, 2.156, 7.338], [6.659, 8.42, 1.066], [12.331, 9.477, 6.59], [9.032, 11.139, 2.135], [4.971, 3.892, 10.417], [11.052, 10.268, 12.101], [8.578, 1.284, 1.115], [8.081, 3.714, 4.406], [5.902, 6.253, 3.848], [13.131, 9.91, 10.506], [0.883, 6.336, 12.317], [0.5, 12.721, 7.567], [0.844, 11.264, 4.0], [6.584, 9.661, 7.583], [3.439, 9.451, 3.287], [10.235, 7.805, 9.094], [0.139, 9.523, 0.944], [8.494, 3.657, 10.707], [3.055, 6.643, 1.066], [9.768, 6.997, 3.057], [5.154, 2.523, 2.642], [13.092, 1.81, 0.293], [2.952, 3.418, 13.181], [9.207, 0.032, 10.361], [11.781, 12.304, 12.914], [0.958, 1.765, 4.446], [5.778, 7.462, 10.767], [1.761, 5.243, 5.148], [11.272, 13.286, 3.414], [11.774, 3.664, 2.951], [7.246, 10.829, 11.225], [0.387, 6.381, 8.543], [10.789, 1.684, 6.352], [7.689, 4.798, 0.59], [1.997, 0.002, 11.314], [4.247, 6.098, 7.381], [5.564, 0.519, 12.646], [0.088, 7.57, 3.805], [2.623, 2.426, 7.832], [11.331, 5.416, 6.135], [5.539, 12.011, 2.227], [12.168, 6.187, 11.884], [2.42, 0.252, 1.508], [7.452, 0.21, 4.636], [9.614, 11.44, 6.511], [7.614, 5.708, 7.626]]}}, "run_times": ["a learned potential's quench at 0.5 K/ps in LAMMPS, 4 melts to a run, 4 runs (400 atoms): 6,231 to 6,327 s each on 4 vCPUs (AMD EPYC).", "a learned potential's quench of 6 small cells in LAMMPS (82 atoms): 485 s on 4 vCPUs (AMD EPYC).", "r²SCAN-D3 relaxation, 6 runs (79 to 82 atoms): 172 to 414 s each on 16 vCPUs (AMD EPYC, Intel Xeon).", "r²SCAN-D3 single point, 6 runs (79 to 82 atoms): 9 to 22 s each on 16 vCPUs (AMD EPYC, Intel Xeon).", "HSE06 single point, 6 runs (79 to 82 atoms): 30 to 63 s each on 16 vCPUs (AMD EPYC)."]}